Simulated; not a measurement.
{"formula": "Li3CmSb2", "space_group": "P-3m1", "property": "band gap", "method": {"name": "HSE06, without phonons or spin–orbit coupling", "program": "dft"}, "notes": ["The run keeps the crystal's symmetry, so it could miss a gap that needs orbitals or charges to order.", "HSE06 exaggerates a metal's splitting of the spins, and can make a half-metal of one that really has no such gap, or no moments.", "The remaining notes are on the crystal's structure and ground state.", "Nearly all the compounds of Cm from which the hull is built are copies of like elements' compounds, so a missing competing phase is likelier than usual.", "r²SCAN can choose the wrong magnetic order in a metal."], "caution": "Some of these results are doubtful; see the notes after them.", "values": {"band_gap_eV": 0.0, "gap_of_one_spin_eV": 1.02}, "structure": {"cell": {"a": 4.569, "c": 7.283}, "sites": [["Li", "1a", 0, 0, 0], ["Li", "2d", "1/3", "2/3", 0.1457], ["Cm", "1b", 0, 0, 0.5], ["Sb", "2d", "1/3", "2/3", 0.7518]], "relaxed_in": "r²SCAN", "starting_structure": "a guess, made by putting other elements into another crystal's structure, with its cell estimated from like compounds, by learned potentials and a fit to DFT's volumes"}, "ground_state": {"method": "r²SCAN", "program": "dft", "energy_above_hull_meV_per_atom": 0, "band_gap_eV": 0.0, "band_gap_with_spin_orbit_eV": 0.0, "magnetic_order": "ferromagnetic", "kind_of_order_is_decided_in_this_method": false}, "notes_on_the_results": {"notes": ["The valence and conduction bands overlap, by at least 0.33 eV.", "It is a half-metal in HSE06: the minority spin has a gap of 1.02 eV, with the Fermi level about 0.4 eV above the gap's lower edge.", "In r²SCAN it is a half-metal too.", "The remaining notes are on the crystal's structure and ground state.", "The magnetic order is undecided, since the lowest states are too close to rank with confidence.", "The gap depends on the order: in r²SCAN and on the same k-points, another state, with opposed spins and no net moment, has a gap of 0.24 eV."], "on_the_method": {"known_error": "In our tests HSE06 and r²SCAN disagreed on which magnets are half-metals, as on Co₂MnSi and Co₂FeSi, and we have no test of one spin's gap against measurement."}}, "run_times": {"this_property": ["HSE06 single point with band energies, 2 runs (6 atoms, 144 k-points, bands at 1 k-point, spin-polarised): 33 to 71 s each on 16 vCPUs.", "PBEsol+U single point, 3 runs (6 atoms, 36 k-points, spin-polarised): 3 to 5 s each on 4 vCPUs, summing to 12 s.", "PBEsol+U search for the lowest filling of the orbitals (6 atoms, 36 k-points, spin-polarised, light settings): 2 s on 4 vCPUs (AMD EPYC).", "Together these used 29 vCPU-minutes."]}}